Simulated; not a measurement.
{"series": "Reactions with Al(C2H5)3 in the gas: exchange of ligands, by its Al–C2H5, at a precursor's N(CH3)2", "what_changes": "the precursor, which may be a fragment of one or the product of its earlier exchanges, and may never have been made", "about": "These values are gathered from the members' own records, and the series may have further members that aren't given here. A pair of members is compared in the methods that have both. The methods disagree on it if two put it in opposite orders, each by more than any stated margin, and it's otherwise too close to tell if one is within that margin. Signs are counted likewise. A percentage is null where the mean size is within the margin. Agreement between methods doesn't show that they're right.", "quantities": [{"quantity": "the reaction's enthalpy at 298 K, in kJ/mol", "methods_and_checks": ["Single points in def2-TZVPD in PySCF, on ωB97X-D3(BJ) structures (or in a few cases ωB97X-V's) that the learned potential OrbMol-v2 proposed, with harmonic thermal terms. Each is one reaction of free molecules in the gas, which was listed by rule, and the pair may react faster in another way. Against measurements on small molecules, ωB97M-V missed three of our five marks. Its reaction enthalpies are off by 7 kJ/mol on average (8%) in 27 cases with no transition metal, which passed, and by 20 (24%) in 14 with one, which missed. Its 16 rates of abstraction are off threefold on average, which passed. Its 12 other rates are off twentyfold, and their changes between like cases by 106%, which missed. The worst are its only two of transition metals: Ti(NMe2)4 with NH3 is ten million times too slow, for no known reason, and Fe(CO)4 with H2, which changes spin, 20,000 times too fast. Its 20 activation energies are off by 7 kJ/mol (42%), which missed. In that order CCSD(T), which lacks that Ti case, is off by 6%, 16%, elevenfold, eightfold and 21%. Four more cases have no calculated rate. Nearly all the rates are of silanes and germanes, and none is of Mo, W, Ru, Rh or Ir, nor of an exchange between centres, a silylation, an addition to an oxo or a transfer of O."], "members": [{"member": "Hf(N(CH3)2)4 + Al(C2H5)3 → Hf(N(CH3)2)3(C2H5) + Al(N(CH3)2)(C2H5)2", "note": "Its own record has doubts.", "ωB97M-V": 6.3, "PW6B95-D3(BJ)": 4.3, "PBE0-D3(BJ)": 8.8, "r²SCAN-D4": 6.6}, {"member": "Mo(N(CH3)2)4 + Al(C2H5)3 → Mo(N(CH3)2)3(C2H5) + Al(N(CH3)2)(C2H5)2", "note": "Its own record has doubts.", "ωB97M-V": -4.6, "PW6B95-D3(BJ)": -5.2, "PBE0-D3(BJ)": -2.1, "r²SCAN-D4": -3.8}, {"member": "SiH3N(CH3)2 + Al(C2H5)3 → SiH3CH2CH3 + Al(N(CH3)2)(C2H5)2", "note": "Its own record has doubts.", "ωB97M-V": -52.0, "PW6B95-D3(BJ)": -53.4, "PBE0-D3(BJ)": -52.8, "r²SCAN-D4": -55.6}, {"member": "Ti(N(CH3)2)4 + Al(C2H5)3 → Ti(N(CH3)2)3(C2H5) + Al(N(CH3)2)(C2H5)2", "ωB97M-V": 2.0, "PW6B95-D3(BJ)": 1.6, "PBE0-D3(BJ)": 7.8, "r²SCAN-D4": 7.3}], "agreement": {"margin": 4.0, "all methods": {"on_each_member's_sign": {"agree": 2, "disagree": 0, "too_close_to_tell": 2}, "on_each_pair's_order": {"agree": 5, "disagree": 0, "too_close_to_tell": 1}}, "PW6B95-D3(BJ) against ωB97M-V": {"on_each_member's_sign": {"agree": 3, "disagree": 0, "too_close_to_tell": 1}, "on_each_pair's_order": {"agree": 5, "disagree": 0, "too_close_to_tell": 1}, "mean_difference": -1.1, "mean_absolute_difference_as_percent_of_the_mean_size": 6.8, "mean_absolute_difference_in_changes_between_members_as_percent_of_their_mean_size": 3.1}, "PBE0-D3(BJ) against ωB97M-V": {"on_each_member's_sign": {"agree": 2, "disagree": 0, "too_close_to_tell": 2}, "on_each_pair's_order": {"agree": 5, "disagree": 0, "too_close_to_tell": 1}, "mean_difference": 2.5, "mean_absolute_difference_as_percent_of_the_mean_size": 17.9, "mean_absolute_difference_in_changes_between_members_as_percent_of_their_mean_size": 10.9}, "r²SCAN-D4 against ωB97M-V": {"on_each_member's_sign": {"agree": 2, "disagree": 0, "too_close_to_tell": 2}, "on_each_pair's_order": {"agree": 5, "disagree": 0, "too_close_to_tell": 1}, "mean_difference": 0.7, "mean_absolute_difference_as_percent_of_the_mean_size": 15.4, "mean_absolute_difference_in_changes_between_members_as_percent_of_their_mean_size": 15.0}}}]}